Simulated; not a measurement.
{"series": "Diffusion of O as an interstitial along grain boundaries of WSi2 (C11b)", "what_changes": "the boundary", "about": "These values are gathered from the members' own records, and the series may have further members that aren't given here. A pair of members is compared in the methods that have both. The methods disagree on it if two put it in opposite orders, each by more than any stated margin, and it's otherwise too close to tell if one is within that margin. Signs are counted likewise. A percentage is null where the mean size is within the margin. Agreement between methods doesn't show that they're right.", "quantities": [{"quantity": "migration barrier in the easiest direction, in eV", "methods_and_checks": ["r²SCAN forms and saddles in the DFT code, from a learned potential's search, with the other methods as single points on those structures, scaled to their own lattices. They're at 0 K, with one defect in a small periodic cell. Each migration barrier counts from the lowest state in its own cell, so a boundary that binds the mover can have a higher one than the crystal and still carry more. A migration barrier leaves out the cost of forming the defect. Antisites weren't sought beside a guest, while one of the host's own defects stands for any small group that was found with that atom less or more. Too few measurements could be compared to pass or fail our migration barriers in conducting compounds. The mean error of r²SCAN was 1.56 eV for 3 loosely measured activation energies of guests in films of TiN (205% of their size, with all of ours too high). Such measurements disagree widely, and a film may have open gaps between its grains."], "members": [{"member": "(103)[010] symmetric tilt boundary", "r²SCAN": 0.66, "PBEsol": 0.59, "RPBE": 0.54}, {"member": "(211) twin boundary", "note": "For O as an interstitial, at the boundary: its lowest form also has Si of the clean cell over 0.7 Å from any site, as when the guest pushes an atom aside or takes its place.", "r²SCAN": 1.26, "PBEsol": 1.26, "RPBE": 1.14}, {"member": "(112)[1-10] symmetric tilt boundary", "note": "For O as an interstitial, at the boundary: its lowest form also has Si of the clean cell over 0.7 Å from any site, as when the guest pushes an atom aside or takes its place. Its routes don't pass that form, so its barriers assume equilibrium between the forms, and leaving it may take more.", "r²SCAN": 1.13, "PBEsol": 1.16, "RPBE": 1.05}, {"member": "(114)[1-10] symmetric tilt boundary", "r²SCAN": 1.83, "PBEsol": 1.64, "RPBE": 1.62}], "agreement": {"margin": 0.05, "all methods": {"on_each_member's_sign": {"agree": 4, "disagree": 0}, "on_each_pair's_order": {"agree": 6, "disagree": 0}}, "PBEsol against r²SCAN": {"on_each_member's_sign": {"agree": 4, "disagree": 0}, "on_each_pair's_order": {"agree": 6, "disagree": 0}, "mean_difference": -0.0575, "mean_absolute_difference_as_percent_of_the_mean_size": 5.9, "mean_absolute_difference_in_changes_between_members_as_percent_of_their_mean_size": 20.1}, "RPBE against r²SCAN": {"on_each_member's_sign": {"agree": 4, "disagree": 0}, "on_each_pair's_order": {"agree": 6, "disagree": 0}, "mean_difference": -0.132, "mean_absolute_difference_as_percent_of_the_mean_size": 10.9, "mean_absolute_difference_in_changes_between_members_as_percent_of_their_mean_size": 10.7}}}, {"quantity": "segregation energy of the lowest state, in eV (negative where it's bound)", "methods_and_checks": ["r²SCAN forms and saddles in the DFT code, from a learned potential's search, with the other methods as single points on those structures, scaled to their own lattices. They're at 0 K, with one defect in a small periodic cell. Each migration barrier counts from the lowest state in its own cell, so a boundary that binds the mover can have a higher one than the crystal and still carry more. A migration barrier leaves out the cost of forming the defect. Antisites weren't sought beside a guest, while one of the host's own defects stands for any small group that was found with that atom less or more. Too few measurements could be compared to pass or fail our migration barriers in conducting compounds. The mean error of r²SCAN was 1.56 eV for 3 loosely measured activation energies of guests in films of TiN (205% of their size, with all of ours too high). Such measurements disagree widely, and a film may have open gaps between its grains. The perfect crystal's energy, from which a segregation energy counts, is corrected to a cell of 432 sites, by a method's own change there, or else by that of r²SCAN (or RPBE, for RPBE+D4). In MoSi2 and WSi2 a defect's energy can converge slowly with the cell's size. So a weak binding's sign may differ at a lower coverage. "], "members": [{"member": "(103)[010] symmetric tilt boundary", "r²SCAN": -1.45, "PBEsol": -1.29, "RPBE": -1.29}, {"member": "(211) twin boundary", "note": "For O as an interstitial, at the boundary: its lowest form also has Si of the clean cell over 0.7 Å from any site, as when the guest pushes an atom aside or takes its place.", "r²SCAN": -2.27, "PBEsol": -2.02, "RPBE": -2.04}, {"member": "(112)[1-10] symmetric tilt boundary", "note": "For O as an interstitial, at the boundary: its lowest form also has Si of the clean cell over 0.7 Å from any site, as when the guest pushes an atom aside or takes its place. Its routes don't pass that form, so its barriers assume equilibrium between the forms, and leaving it may take more.", "r²SCAN": -2.04, "PBEsol": -1.89, "RPBE": -1.87}, {"member": "(114)[1-10] symmetric tilt boundary", "r²SCAN": -2.86, "PBEsol": -2.45, "RPBE": -2.48}], "agreement": {"margin": 0.05, "all methods": {"on_each_member's_sign": {"agree": 4, "disagree": 0}, "on_each_pair's_order": {"agree": 6, "disagree": 0}}, "PBEsol against r²SCAN": {"on_each_member's_sign": {"agree": 4, "disagree": 0}, "on_each_pair's_order": {"agree": 6, "disagree": 0}, "mean_difference": 0.242, "mean_absolute_difference_as_percent_of_the_mean_size": 11.3, "mean_absolute_difference_in_changes_between_members_as_percent_of_their_mean_size": 19.5}, "RPBE against r²SCAN": {"on_each_member's_sign": {"agree": 4, "disagree": 0}, "on_each_pair's_order": {"agree": 6, "disagree": 0}, "mean_difference": 0.235, "mean_absolute_difference_as_percent_of_the_mean_size": 10.9, "mean_absolute_difference_in_changes_between_members_as_percent_of_their_mean_size": 16.1}}}, {"quantity": "migration barrier in the easiest direction less the perfect crystal's, in eV", "methods_and_checks": ["r²SCAN forms and saddles in the DFT code, from a learned potential's search, with the other methods as single points on those structures, scaled to their own lattices. They're at 0 K, with one defect in a small periodic cell. Each migration barrier counts from the lowest state in its own cell, so a boundary that binds the mover can have a higher one than the crystal and still carry more. A migration barrier leaves out the cost of forming the defect. Antisites weren't sought beside a guest, while one of the host's own defects stands for any small group that was found with that atom less or more. Too few measurements could be compared to pass or fail our migration barriers in conducting compounds. The mean error of r²SCAN was 1.56 eV for 3 loosely measured activation energies of guests in films of TiN (205% of their size, with all of ours too high). Such measurements disagree widely, and a film may have open gaps between its grains."], "members": [{"member": "(103)[010] symmetric tilt boundary", "r²SCAN": -0.29, "PBEsol": -0.38, "RPBE": -0.33}, {"member": "(211) twin boundary", "note": "For O as an interstitial, at the boundary: its lowest form also has Si of the clean cell over 0.7 Å from any site, as when the guest pushes an atom aside or takes its place.", "r²SCAN": 0.31, "PBEsol": 0.29, "RPBE": 0.26}, {"member": "(112)[1-10] symmetric tilt boundary", "note": "For O as an interstitial, at the boundary: its lowest form also has Si of the clean cell over 0.7 Å from any site, as when the guest pushes an atom aside or takes its place. Its routes don't pass that form, so its barriers assume equilibrium between the forms, and leaving it may take more.", "r²SCAN": 0.17, "PBEsol": 0.2, "RPBE": 0.17}, {"member": "(114)[1-10] symmetric tilt boundary", "r²SCAN": 0.88, "PBEsol": 0.67, "RPBE": 0.74}], "agreement": {"margin": 0.05, "all methods": {"on_each_member's_sign": {"agree": 4, "disagree": 0}, "on_each_pair's_order": {"agree": 6, "disagree": 0}}, "PBEsol against r²SCAN": {"on_each_member's_sign": {"agree": 4, "disagree": 0}, "on_each_pair's_order": {"agree": 6, "disagree": 0}, "mean_difference": -0.0725, "mean_absolute_difference_as_percent_of_the_mean_size": 21.2, "mean_absolute_difference_in_changes_between_members_as_percent_of_their_mean_size": 21.6}, "RPBE against r²SCAN": {"on_each_member's_sign": {"agree": 4, "disagree": 0}, "on_each_pair's_order": {"agree": 6, "disagree": 0}, "mean_difference": -0.0575, "mean_absolute_difference_as_percent_of_the_mean_size": 13.9, "mean_absolute_difference_in_changes_between_members_as_percent_of_their_mean_size": 11.8}}}, {"quantity": "activation energy of that mover's dilute flux in the easiest direction less the perfect crystal's, in eV (with the segregation energy counted)", "methods_and_checks": ["r²SCAN forms and saddles in the DFT code, from a learned potential's search, with the other methods as single points on those structures, scaled to their own lattices. They're at 0 K, with one defect in a small periodic cell. Each migration barrier counts from the lowest state in its own cell, so a boundary that binds the mover can have a higher one than the crystal and still carry more. A migration barrier leaves out the cost of forming the defect. Antisites weren't sought beside a guest, while one of the host's own defects stands for any small group that was found with that atom less or more. Too few measurements could be compared to pass or fail our migration barriers in conducting compounds. The mean error of r²SCAN was 1.56 eV for 3 loosely measured activation energies of guests in films of TiN (205% of their size, with all of ours too high). Such measurements disagree widely, and a film may have open gaps between its grains. The perfect crystal's energy, from which a segregation energy counts, is corrected to a cell of 432 sites, by a method's own change there, or else by that of r²SCAN (or RPBE, for RPBE+D4). In MoSi2 and WSi2 a defect's energy can converge slowly with the cell's size. So a weak binding's sign may differ at a lower coverage. "], "members": [{"member": "(103)[010] symmetric tilt boundary", "r²SCAN": -1.74, "PBEsol": -1.67, "RPBE": -1.63}, {"member": "(211) twin boundary", "note": "For O as an interstitial, at the boundary: its lowest form also has Si of the clean cell over 0.7 Å from any site, as when the guest pushes an atom aside or takes its place.", "r²SCAN": -1.96, "PBEsol": -1.73, "RPBE": -1.78}, {"member": "(112)[1-10] symmetric tilt boundary", "note": "For O as an interstitial, at the boundary: its lowest form also has Si of the clean cell over 0.7 Å from any site, as when the guest pushes an atom aside or takes its place. Its routes don't pass that form, so its barriers assume equilibrium between the forms, and leaving it may take more.", "r²SCAN": -1.87, "PBEsol": -1.69, "RPBE": -1.7}, {"member": "(114)[1-10] symmetric tilt boundary", "r²SCAN": -1.98, "PBEsol": -1.78, "RPBE": -1.74}], "agreement": {"margin": 0.05, "all methods": {"on_each_member's_sign": {"agree": 4, "disagree": 0}, "on_each_pair's_order": {"agree": 2, "disagree": 0, "too_close_to_tell": 4}}, "PBEsol against r²SCAN": {"on_each_member's_sign": {"agree": 4, "disagree": 0}, "on_each_pair's_order": {"agree": 3, "disagree": 0, "too_close_to_tell": 3}, "mean_difference": 0.17, "mean_absolute_difference_as_percent_of_the_mean_size": 9.0, "mean_absolute_difference_in_changes_between_members_as_percent_of_their_mean_size": 61.7}, "RPBE against r²SCAN": {"on_each_member's_sign": {"agree": 4, "disagree": 0}, "on_each_pair's_order": {"agree": 4, "disagree": 0, "too_close_to_tell": 2}, "mean_difference": 0.175, "mean_absolute_difference_as_percent_of_the_mean_size": 9.3, "mean_absolute_difference_in_changes_between_members_as_percent_of_their_mean_size": 49.4}}}]}